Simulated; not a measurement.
{"property": "segregation of a dopant, solute or vacancy to a planar fault", "host": "InN", "host_structure": "wurtzite", "fault": "inversion domain boundary of the type IDB* on (1 0 -1 0)", "guest": "Sb on a site of N, neutral", "series": ["Guests on sites of N at the inversion domain boundary of the type IDB* on (1 0 -1 0) in wurtzite InN"], "definition": "A segregation energy is that of the cell with the guest at a site, less that with it at the reference, 8.2 Å from the fault's middle. A negative one means that the fault binds the guest. The two elements change places across the boundary, and one side is shifted by c/2, so that as built no like atoms bond. The record is for this charge alone, which needn't be the stable one.", "method": "r²SCAN, with plane waves and PAW, in a fixed periodic cell of 288 sites, in which the faults lie 18 Å apart and the guest 10.6 Å from its images. The learned potential PET-MAD, which knows no charge, relaxed 24 starts, with the guest or its neighbours pushed off each site. r²SCAN relaxed every atom, from each ideal site and from a form off it, shaken and without symmetry. The plane waves faded out smoothly about a cutoff of 510 eV, with Gaussian smearing of 0.01 eV, and energies are taken to zero width. The k-mesh was 2×2×1, shifted off Γ. The DFT code's search for lower electronic states ran on each final structure, and included magnetic ones. HSE06 and PBEsol repeated the main sites as single points on r²SCAN's structures, at 480 and 480 eV. The structures were scaled by 0.998 for PBEsol, which brings the pure host to that functional's own volume. There is no spin–orbit coupling, and no vibration or temperature. Neighbours are listed out to 2.64 Å, or to 1.22 times the nearest one's distance if that is more.", "known_errors": "No segregation energy has been checked against a measurement. Wider or longer cells moved ten guests' energies by 0.003 eV (3%) on average, and at most by 0.019. A search with about three times the starts, and harder shakes, changed one of 32 cases drawn at random by over 0.01 eV: an interstitial H, by 0.08. None of those guests had a lone pair.", "segregation_energy_on_the_site_nearest_the_fault's_middle_eV": {"r2SCAN": 0.123, "HSE06": 0.176, "PBEsol": 0.104}, "agreement": "The methods agree on the sign. They span 0.072, or 54% of their mean size.", "lowest_site_near_the_fault": {"height_ang": -4.13, "segregation_energy_eV": {"r2SCAN": -0.024, "HSE06": -0.026, "PBEsol": -0.022}}, "sites": [{"height_ang": -1.08, "segregation_energy_eV": {"r2SCAN": 0.123, "HSE06": 0.176, "PBEsol": 0.104}, "r2SCAN": {"without_the_guest": {"neighbours_ang": "2 In at 2.141, 1 In at 2.161, 1 In at 2.207", "bader_charge_e": -1.56}, "neighbours_ang": "2 In at 2.603, 1 In at 2.617, 1 In at 2.739, 1 In at 3.136", "move_off_the_site_ang": 0.35, "bader_charge_e": -0.81, "gap_on_a_mesh_that_misses_the_band_edges_eV": 0.98}}, {"height_ang": -2.08, "segregation_energy_eV": {"r2SCAN": 0.064, "HSE06": 0.083, "PBEsol": 0.072}, "r2SCAN": {"without_the_guest": {"neighbours_ang": "2 In at 2.145, 2 In at 2.166", "bader_charge_e": -1.55}, "neighbours_ang": "2 In at 2.602, 2 In at 2.639", "move_off_the_site_ang": 0.15, "bader_charge_e": -0.73, "gap_on_a_mesh_that_misses_the_band_edges_eV": 1.06}}, {"height_ang": -4.13, "segregation_energy_eV": {"r2SCAN": -0.024, "HSE06": -0.026, "PBEsol": -0.022}, "r2SCAN": {"without_the_guest": {"neighbours_ang": "2 In at 2.160, 2 In at 2.167", "bader_charge_e": -1.55}, "neighbours_ang": "2 In at 2.616, 1 In at 2.635, 1 In at 2.640", "move_off_the_site_ang": 0.1, "bader_charge_e": -0.76, "gap_on_a_mesh_that_misses_the_band_edges_eV": 1.04}}, {"height_ang": -5.15, "segregation_energy_eV": {"r2SCAN": -0.001}, "r2SCAN": {"without_the_guest": {"neighbours_ang": "3 In at 2.160, 1 In at 2.171", "bader_charge_e": -1.55}, "neighbours_ang": "2 In at 2.615, 1 In at 2.624, 1 In at 2.640", "move_off_the_site_ang": 0.11, "bader_charge_e": -0.75, "gap_on_a_mesh_that_misses_the_band_edges_eV": 1.08}}, {"height_ang": -7.2, "segregation_energy_eV": {"r2SCAN": -0.002}, "r2SCAN": {"without_the_guest": {"neighbours_ang": "3 In at 2.162, 1 In at 2.170", "bader_charge_e": -1.55}, "neighbours_ang": "2 In at 2.615, 1 In at 2.624, 1 In at 2.640", "move_off_the_site_ang": 0.09, "bader_charge_e": -0.76, "gap_on_a_mesh_that_misses_the_band_edges_eV": 1.06}}, {"height_ang": -8.22, "role": "the reference", "stands_at_eV": 0.0, "r2SCAN": {"without_the_guest": {"neighbours_ang": "3 In at 2.161, 1 In at 2.171", "bader_charge_e": -1.55}, "neighbours_ang": "2 In at 2.615, 1 In at 2.623, 1 In at 2.640", "move_off_the_site_ang": 0.1, "bader_charge_e": -0.75, "gap_on_a_mesh_that_misses_the_band_edges_eV": 1.07}}], "relaxation_volume_at_the_reference_from_the_cell's_pressure_r2SCAN_ang3": 25.9, "clean_fault_r2SCAN": {"energy_mJ_per_m2": 209, "expansion_along_the_normal_ang": 0.058, "volume_for_each_site_ang3": 15.64}, "perfect_crystal_r2SCAN": {"space_group": "P6_3mc (186)", "unstrained_cell_to_which_the_indices_refer": {"a_ang": 3.548, "b_ang": 3.548, "c_ang": 5.722, "alpha": 90.0, "beta": 90.0, "gamma": 120.0}, "bulk_modulus_at_fixed_shape_and_sites_GPa": 140, "unstrained_gap_eV": 0.08}, "structures_r2SCAN": {"about": "The atoms are those nearest the guest, in Å from it, with z along the fault's normal.", "cell_ang": [[10.643, 0.0, 0.0], [0.0, 11.444, 0.0], [0.0, 0.0, 36.984]], "at_a_height_of_-1.08_ang": ["Sb 0.000 0.000 0.000", "In -2.129 -0.536 -1.397", "In 2.131 -0.535 -1.396", "In 0.005 0.527 2.563", "In 0.002 2.738 -0.061", "In 0.002 -3.131 -0.181", "N 0.004 2.686 2.139", "N -1.851 -2.684 -1.257", "N 1.854 -2.683 -1.256", "N -3.612 0.333 -0.143", "N 3.615 0.333 -0.142", "N -1.842 -0.330 3.204", "N 1.851 -0.330 3.205", "N 0.004 -3.206 2.009", "N -1.835 0.307 -3.338", "N 1.838 0.307 -3.338", "N -1.780 3.259 -1.155", "N 1.784 3.259 -1.155"], "at_the_reference": ["Sb 0.000 0.000 0.000", "In 2.075 -0.938 1.286", "In -2.075 -0.938 1.286", "In 0.000 -0.945 -2.447", "In 0.000 2.640 0.043", "In 0.000 -3.565 0.037", "N 0.000 2.936 -2.098", "N 3.611 -0.080 0.048", "N -3.610 -0.080 0.048", "N -1.841 2.941 1.121", "N 1.842 2.941 1.121", "N 1.832 -0.089 -3.181", "N -1.832 -0.089 -3.181", "N 0.000 -3.083 -2.098", "N 1.842 -0.082 3.247", "N -1.842 -0.082 3.247", "N 1.831 -3.081 1.124", "N -1.831 -3.081 1.124"]}, "run_times": ["r²SCAN relaxation of the perfect crystal, in the DFT code (4 atoms): 14 s on 8 vCPUs (AMD EPYC).", "a search of a boundary's structures on the learned potential PET-MAD (48 atoms): 53 s on 16 vCPUs (AMD EPYC).", "r²SCAN relaxation of a fault, with single points of it and of the perfect crystal, in the DFT code (48 atoms): 321 s on 16 vCPUs (AMD EPYC).", "a search of a guest's sites and forms on the learned potential PET-MAD (288 atoms): 214 s on 16 vCPUs (Intel Xeon).", "r²SCAN runs of the wide cell without a guest, in the DFT code, 2 runs (288 atoms): 38 to 540 s each on 16 vCPUs (AMD EPYC, Intel Xeon).", "r²SCAN relaxation and single point of a guest at one site, in the DFT code, 4 runs (288 atoms): 417 to 1,026 s each on 32 vCPUs (AMD EPYC, Intel Xeon).", "r²SCAN relaxation and single point of a guest at one site, in the DFT code, 7 runs (288 atoms): 1,336 to 2,167 s each on 16 vCPUs (Intel Xeon).", "r²SCAN relaxation and single point of a guest at one site, in the DFT code (288 atoms): 36 s on one H100.", "HSE06 single points on r²SCAN's structures, in the DFT code (288 atoms): 195 s on one H100.", "PBEsol search for the perfect crystal's volume, in the DFT code (4 atoms): 5 s on 8 vCPUs (AMD EPYC).", "PBEsol single points on r²SCAN's structures, in the DFT code, 4 runs (288 atoms): 741 to 1,503 s each on 16 vCPUs (AMD EPYC 9755, Intel Xeon)."]}